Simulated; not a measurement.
{"material": "amorphous Si₈₁Al₁₉ oxide", "family": "silicate, aluminate and oxynitride glasses", "design": {"Al": 19, "Mg": 0, "Sr": 0, "La": 0, "Y": 0, "Sc": 0, "Ta": 0, "Ti": 0, "nitrogen": 0}, "nominal_atomic_percent": {"Si": 27.88, "Al": 6.54, "O": 65.58}, "method": "One small cell of this glass, which a learned potential quenched from the melt. r²SCAN in the DFT code relaxed the atoms without spin, in a cell whose volume the potential had set, and HSE06 was run on the result. A gap lies between a cell's highest filled and lowest empty levels at Γ, so tail and defect states count. The formation energy is from the elements' crystals and O₂ and N₂ molecules, with no correction. The quench is many orders of magnitude faster than any real melt's, and the glass has no hydrogen or pores, so a deposited film may be denser or lighter. This composition may crystallise or unmix when it is really melted.", "check_against_measurements": "None of these values has been checked against measurements.", "atoms_in_the_cell": {"Al": 6, "O": 53, "Si": 22}, "shows_crystalline_order": false, "formation_energy_ev_per_atom": -2.959, "r2scan_gap_ev": 5.129, "hse06_gap_ev": 6.253, "relaxation": {"converged": true, "steps": 8, "energy_change_ev": -0.094, "largest_force_left_ev_per_angstrom": 0.016}, "structure_from_the_learned_potential": {"cubic_cell_side_angstrom": 10.618, "positions_angstrom": {"Al": [[9.22, 6.798, 0.503], [5.755, 2.892, 5.133], [0.286, 2.184, 5.046], [7.9, 6.23, 8.434], [8.222, 4.028, 5.114], [6.808, 2.402, 2.375]], "O": [[0.049, 2.091, 9.388], [1.145, 9.008, 1.789], [7.411, 3.534, 1.181], [6.339, 5.746, 7.81], [8.412, 7.892, 8.427], [9.871, 3.646, 5.797], [3.04, 6.512, 5.992], [9.227, 10.443, 9.446], [4.803, 7.655, 2.131], [9.818, 1.96, 3.711], [7.971, 5.72, 10.2], [2.869, 8.735, 10.529], [6.953, 3.503, 6.419], [5.097, 1.357, 5.139], [2.635, 2.379, 8.68], [0.23, 6.283, 0.465], [9.701, 10.043, 3.085], [8.583, 8.387, 0.295], [4.799, 4.423, 5.885], [7.207, 7.79, 3.457], [8.281, 6.005, 1.911], [9.026, 5.198, 7.655], [7.01, 3.27, 3.968], [3.098, 0.31, 1.405], [9.899, 7.516, 3.184], [7.742, 0.984, 2.409], [0.577, 6.162, 6.56], [5.691, 5.442, 1.187], [1.124, 10.549, 10.273], [5.172, 1.872, 2.376], [2.782, 2.784, 2.222], [1.114, 4.702, 2.379], [0.794, 0.653, 5.792], [4.839, 0.85, 8.588], [1.473, 8.688, 6.755], [8.423, 5.651, 4.548], [3.24, 10.233, 5.639], [4.244, 2.337, 0.048], [5.205, 9.372, 4.144], [4.62, 6.975, 10.082], [3.353, 4.898, 3.809], [1.53, 4.11, 10.386], [1.207, 9.078, 4.312], [5.15, 6.681, 4.531], [2.437, 7.029, 8.472], [4.321, 8.891, 8.359], [2.941, 5.941, 1.085], [1.629, 3.145, 4.577], [10.0, 1.169, 1.119], [6.738, 9.724, 9.191], [5.781, 10.001, 6.628], [5.061, 3.438, 8.361], [0.836, 3.976, 7.834]], "Si": [[1.651, 9.902, 5.652], [4.194, 2.234, 9.073], [3.834, 1.787, 1.528], [5.468, 10.016, 8.222], [2.069, 9.839, 0.74], [1.264, 3.136, 9.127], [2.19, 3.855, 3.272], [1.438, 5.296, 0.886], [5.582, 7.919, 3.55], [8.244, 9.115, 9.488], [1.847, 7.116, 6.944], [10.339, 0.734, 10.217], [9.314, 0.915, 2.588], [10.393, 4.792, 6.966], [4.46, 6.512, 1.006], [4.008, 5.682, 5.035], [5.809, 4.359, 7.293], [4.826, 10.403, 5.354], [8.458, 6.768, 3.416], [0.188, 8.897, 3.095], [7.227, 5.075, 0.935], [3.523, 7.904, 9.329]]}}, "structure_relaxed_by_dft": {"cubic_cell_side_angstrom": 10.618, "positions_angstrom": {"Al": [[9.23, 6.833, 0.507], [5.766, 2.87, 5.076], [0.292, 2.164, 5.026], [7.895, 6.251, 8.415], [8.266, 3.978, 5.045], [6.807, 2.401, 2.309]], "O": [[0.042, 2.1, 9.452], [1.073, 9.086, 1.79], [7.41, 3.543, 1.124], [6.343, 5.733, 7.776], [8.415, 7.907, 8.442], [9.893, 3.642, 5.81], [3.024, 6.472, 6.005], [9.221, 10.457, 9.461], [4.78, 7.656, 2.158], [9.748, 2.023, 3.728], [7.963, 5.765, 10.19], [2.842, 8.687, 10.596], [6.966, 3.479, 6.369], [5.097, 1.34, 5.152], [2.63, 2.378, 8.703], [0.246, 6.313, 0.463], [9.692, 10.093, 3.22], [8.583, 8.419, 0.316], [4.815, 4.399, 5.857], [7.196, 7.76, 3.449], [8.301, 5.997, 1.895], [9.014, 5.183, 7.664], [7.017, 3.265, 3.914], [3.096, 0.327, 1.381], [9.873, 7.538, 3.154], [7.738, 0.983, 2.362], [0.568, 6.16, 6.617], [5.695, 5.463, 1.194], [1.141, 10.543, 10.231], [5.158, 1.904, 2.394], [2.763, 2.794, 2.184], [1.12, 4.73, 2.389], [0.795, 0.624, 5.743], [4.838, 0.858, 8.582], [1.494, 8.677, 6.764], [8.446, 5.625, 4.518], [3.239, 10.196, 5.607], [4.289, 2.356, 0.047], [5.237, 9.373, 4.148], [4.649, 7.017, 10.095], [3.378, 4.876, 3.79], [1.532, 4.116, 10.409], [1.211, 9.014, 4.316], [5.14, 6.689, 4.557], [2.455, 7.024, 8.489], [4.28, 8.935, 8.397], [2.954, 5.947, 1.072], [1.632, 3.13, 4.55], [10.044, 1.093, 1.168], [6.732, 9.725, 9.199], [5.766, 9.972, 6.644], [5.062, 3.434, 8.33], [0.829, 3.96, 7.86]], "Si": [[1.649, 9.869, 5.634], [4.197, 2.242, 9.069], [3.835, 1.796, 1.512], [5.463, 10.022, 8.236], [2.053, 9.853, 0.744], [1.259, 3.125, 9.162], [2.191, 3.853, 3.255], [1.441, 5.313, 0.893], [5.578, 7.91, 3.565], [8.243, 9.131, 9.503], [1.851, 7.106, 6.964], [10.349, 0.717, 10.243], [9.299, 0.92, 2.612], [10.388, 4.782, 6.991], [4.467, 6.531, 1.012], [4.004, 5.666, 5.038], [5.842, 4.337, 7.257], [4.826, 10.383, 5.368], [8.459, 6.757, 3.397], [0.155, 8.929, 3.114], [7.233, 5.089, 0.908], [3.513, 7.918, 9.357]]}}, "run_times": ["a learned potential's quench at 7 K/ps in LAMMPS, 4 melts to a run, 4 runs (398 to 401 atoms): 3,487 to 4,278 s each on 4 vCPUs (AMD EPYC).", "a learned potential's quench of 6 small cells in LAMMPS (81 atoms): 221 s on 4 vCPUs (AMD EPYC).", "r²SCAN relaxation, 6 runs (79 to 81 atoms): 23 to 56 s each on 16 vCPUs (Intel Xeon).", "r²SCAN single point, 6 runs (79 to 81 atoms): 6 to 12 s each on 16 vCPUs (Intel Xeon).", "HSE06 single point, 6 runs (79 to 81 atoms): 12 to 32 s each on 16 vCPUs (AMD EPYC, Intel Xeon)."]}